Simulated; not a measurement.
{"material": "SrAg2Ge2", "structure_type": "space group I4/mmm", "space_group": "I4/mmm (139)", "method": "Plane-wave PAW DFT, on a perfect, fully ordered crystal. r²SCAN, PBEsol and RPBE each relaxed it at 0 K within its space group, and searched its primitive cell for a lower electronic or magnetic state. Each keeps its own lattice. The main method is r²SCAN, whose lattice and moments any further method takes, with no such search. Spin–orbit coupling is left out unless it's named. The values are thermal means at 295 K over the interpolated bands' Fermi surface, of both spins. ρλ is the resistivity times the mean free path if every state has the same path, and at equal specularity and reflection a lower one usually means that walls and grain boundaries cost less. Its mean is that of the mean conductivity. The ballistic conductance is per area of the named plane. Sheets are counted in the double-zone scheme where the space group sticks bands together. A separate HSE06 run did search for a lower state, and the doubts give its result. These values have no lab check of their own.", "conventional_cell_by_method": {"r²SCAN": {"a_A": 4.4572, "c_A": 10.8174}, "PBEsol": {"a_A": 4.4181, "c_A": 10.6769}, "RPBE": {"a_A": 4.5715, "c_A": 11.0047}}, "primitive_cell_in_r²SCAN": {"vectors_A": [[-2.2286, 2.2286, 5.4087], [2.2286, -2.2286, 5.4087], [2.2286, 2.2286, -5.4087]], "fractional_sites": [["Sr", 0.0, 0.0, 0.0], ["Ag", 0.75, 0.25, 0.5], ["Ag", 0.25, 0.75, 0.5], ["Ge", 0.3867, 0.3867, 0.0], ["Ge", 0.6133, 0.6133, 0.0]]}, "by_method": {"r²SCAN": {"rho_lambda_1e-16_ohm_m2": {"along a": 18.8, "along c": 12.2, "mean": 15.9}, "ballistic_conductance_1e15_S_m2": {"(001)": 0.55, "(100)": 0.425, "(110)": 0.429, "(101)": 0.447, "(111)": 0.437, "mean over all planes": 0.472}, "area_of_both_spins_per_A2": 19.2, "mean_speed_1e5_m_s": 9.11, "states_per_eV_and_atom": 0.291}, "PBEsol": {"rho_lambda_1e-16_ohm_m2": {"along a": 18.0, "along c": 10.8, "mean": 14.8}, "ballistic_conductance_1e15_S_m2": {"(001)": 0.607, "(100)": 0.445, "(110)": 0.449, "(101)": 0.479, "(111)": 0.463, "mean over all planes": 0.508}, "area_of_both_spins_per_A2": 20.7, "mean_speed_1e5_m_s": 9.0, "states_per_eV_and_atom": 0.304}, "RPBE": {"rho_lambda_1e-16_ohm_m2": {"along a": 20.1, "along c": 11.1, "mean": 15.8}, "ballistic_conductance_1e15_S_m2": {"(001)": 0.588, "(100)": 0.409, "(110)": 0.411, "(101)": 0.441, "(111)": 0.425, "mean over all planes": 0.474}, "area_of_both_spins_per_A2": 19.3, "mean_speed_1e5_m_s": 8.6, "states_per_eV_and_atom": 0.329}, "r²SCAN with spin–orbit coupling": {"rho_lambda_1e-16_ohm_m2": {"along a": 18.8, "along c": 12.3, "mean": 16.0}, "ballistic_conductance_1e15_S_m2": {"(001)": 0.547, "(100)": 0.425, "(110)": 0.429, "(101)": 0.446, "(111)": 0.436, "mean over all planes": 0.47}, "area_of_both_spins_per_A2": 19.2, "mean_speed_1e5_m_s": 9.1, "states_per_eV_and_atom": 0.291}, "LAK": {"rho_lambda_1e-16_ohm_m2": {"along a": 18.6, "along c": 13.1, "mean": 16.3}, "ballistic_conductance_1e15_S_m2": {"(001)": 0.519, "(100)": 0.423, "(110)": 0.429, "(101)": 0.44, "(111)": 0.433, "mean over all planes": 0.46}, "area_of_both_spins_per_A2": 18.7, "mean_speed_1e5_m_s": 9.11, "states_per_eV_and_atom": 0.279}, "TASK": {"rho_lambda_1e-16_ohm_m2": {"along a": 18.8, "along c": 12.2, "mean": 16.0}, "ballistic_conductance_1e15_S_m2": {"(001)": 0.547, "(100)": 0.425, "(110)": 0.428, "(101)": 0.446, "(111)": 0.435, "mean over all planes": 0.47}, "area_of_both_spins_per_A2": 19.2, "mean_speed_1e5_m_s": 9.6, "states_per_eV_and_atom": 0.277}, "HSE06": {"rho_lambda_1e-16_ohm_m2": {"along a": 18.8, "along c": 12.6, "mean": 16.1}, "ballistic_conductance_1e15_S_m2": {"(001)": 0.534, "(100)": 0.423, "(110)": 0.429, "(101)": 0.443, "(111)": 0.434, "mean over all planes": 0.465}, "area_of_both_spins_per_A2": 18.9, "mean_speed_1e5_m_s": 10.1, "states_per_eV_and_atom": 0.255}}, "mean_rho_lambda": {"range_across_methods_as_percent_of_their_mean": 9.7, "over_copper's_in_the_same_functional": {"r²SCAN": 2.42, "PBEsol": 2.27, "RPBE": 2.29, "r²SCAN with spin–orbit coupling": 2.42, "LAK": 2.48, "TASK": 2.43, "HSE06": 2.45}}, "sheets_in_r²SCAN_at_0_K_with_at_least_1_percent_of_the_area": [{"copies": 1, "form": "open", "percent_of_the_area": 55.0, "mean_speed_1e5_m_s": 9.48}, {"copies": 1, "form": "open", "percent_of_the_area": 43.0, "mean_speed_1e5_m_s": 8.87}, {"copies": 1, "form": "closed, around holes", "percent_of_the_area": 2.2, "mean_speed_1e5_m_s": 1.89}], "percent_of_the_projected_states_within_0.1_eV_of_the_Fermi_level_in_r²SCAN": {"Sr s": 2, "Sr p": 1, "Sr d": 7, "Ag s": 4, "Ag p": 5, "Ag d": 11, "Ge s": 5, "Ge p": 66}, "notes_on_the_results": {"doubts": ["In HSE06 the program warned of a possible lower state, with a gap or unpaired spins, though true metals can get that warning too. A search of the primitive cell found none."]}, "run_times": ["r²SCAN relaxation of the crystal, with a search for lower electronic states, in the DFT code (5 atoms): 176 s on 32 vCPUs (AMD EPYC).", "PBEsol relaxation of the crystal, with a search for lower electronic states, in the DFT code (5 atoms): 211 s on 32 vCPUs (Intel Xeon).", "RPBE relaxation of the crystal, with a search for lower electronic states, in the DFT code (5 atoms): 258 s on 32 vCPUs (AMD EPYC 9755).", "r²SCAN Fermi surface, in the DFT code (5 atoms): 44 s on 16 vCPUs (Intel Xeon 6975P-C).", "PBEsol Fermi surface, in the DFT code (5 atoms): 38 s on 16 vCPUs (Intel Xeon).", "RPBE Fermi surface, in the DFT code (5 atoms): 12 s on 16 vCPUs (AMD EPYC).", "r²SCAN with spin–orbit coupling Fermi surface, in the DFT code (5 atoms): 127 s on 16 vCPUs (Intel Xeon Platinum 8259CL).", "LAK Fermi surface, in the DFT code (5 atoms): 59 s on 16 vCPUs (Intel Xeon).", "TASK Fermi surface, in the DFT code (5 atoms): 53 s on 16 vCPUs (AMD EPYC 9755).", "HSE06 Fermi surface, in the DFT code (5 atoms): 94 s on 16 vCPUs (Intel Xeon).", "HSE06 Fermi surface after a search for lower electronic states, in the DFT code (5 atoms): 463 s on 16 vCPUs (Intel Xeon Platinum 8259CL)."]}